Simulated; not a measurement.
{"material": "Pnma TiSi(001) on Fd-3m Ag₂MoO₄(111)", "family": "metals on semiconductors and insulators", "design": {"substrate": "Ag2MoO4", "film": "TiSi", "fit": 1}, "method": "One abrupt interface between two stoichiometric slabs in vacuum, at 0 K, with the film strained to the substrate. Indices are on the axes of each space group's standard setting. Each crystal was relaxed beforehand in r²SCAN+rVV10 in VASP. The learned potential PET-MAD ranked its faces and endings, and with D3 chose the arrangement, and but for magnetic metals and some other magnets set the film's thinning and inner displacements and each slab's far face, which DFT holds as they are. r²SCAN+rVV10 in our DFT code (PAW, 480 eV, dipole correction) relaxed up to 6 Å on each side of the interface, and the same atoms of each slab alone, for up to three pairs of endings. The values are those of the pair with the highest work of separation less the cost of its two cuts, which is the potential's less what the bare slabs gain in DFT. Band edges are those of the unstrained bulk crystals in HSE06, plus any spin–orbit shift from r²SCAN in VASP, lined up by the atoms' potentials in each slab's middle, and followed to the interface along any field there.", "check_against_measurements": {"summary": "The barriers were compared with published measurements on 249 pairs, whatever face was measured and with a pair's two barriers related by its measured gap, and were 0.45 eV off for electrons and 0.53 for holes (root mean square), with the largest misses on wide gaps. Their differences between two substrates under one metal beat predicting none, though for electrons only narrowly without the gaps of over 5 eV, but those between two metals on one substrate didn't: they were 0.44 eV off against 0.38, though 70% of those measured at 0.2 eV or more had the right sign. The works were compared with those of 62 pairs, mostly from liquid drops on ceramics or glass and then raised by 28% (the median by which the solid metals' calculated surface energies exceed their liquids' measured surface tensions), and were 0.76 J/m² too high on average, most of all on nitrides, SiC and diamond, and their differences were worse than predicting none (1.04 against 0.54 J/m²). The dipole is unchecked. Where two metals' barriers were calculated to differ by 0.65 eV or more, the measured difference was typically a third of that, so a ranking of metals is the calculation's, and may not hold in real contacts. The 25 electron barriers that were calculated at 0.6 eV or less, with 1.5 eV or more for holes, were 0.5 eV too low on average. About a fifth of the library was added after this comparison: most of its magnets, ordered alloys and semimetals, every crystal of over 24 atoms, and those with Pr, Nd or a noble gas. Eleven electron barriers with those metals, seven of them Cr's, were then 0.77 eV off, or 0.43 without Cr on BN, which was 2.2 eV too low. Three more were stopped unfinished.", "properties": {"electron barrier": {"bar": "missed, with an error in a change of substrate of 0.63 eV, against a bar of 0.40 and 1.31 for predicting no change", "least_change_taken_as_resolved": "0.65 eV"}, "hole barrier": {"bar": "missed, with an error in a change of substrate of 0.80 eV, against a bar of 0.40 and 1.71 for predicting no change", "least_change_taken_as_resolved": "0.8 eV"}}, "failed": {"a barrier's change between two metals on one substrate": "an error of 0.44 eV, against a bar of 0.40 and 0.38 for predicting no change", "work of separation": "an error in a change of 1.04 J/m², against a bar of 0.45 and 0.54 for predicting no change"}}, "known_limit": "Against measurements of liquid metals on crystals with a gap, this method's works of separation did worse than predicting no change. They are those of ideal, clean faces, and can be many times the measured ones, above all on diamond, SiC and nitrides. Our DFT code often warns that a k-mesh, which is shifted off Γ, lacks the crystal's symmetry. For 107 bulk crystals with that warning, the HSE06 gaps were within 0.1 eV of VASP's. Its effect on the slabs is untested.", "warnings": ["Nothing tests how far the two crystals would react in time, or whether this interface could be grown. Other faces, endings or oxygen contents can give very different values."], "caution": "Some of these results are doubtful; see the notes after them.", "substrate": {"formula": "Ag2MoO4", "space_group": "Fd-3m", "lattice_lengths_A": [9.24, 9.24, 9.24], "face": "(111)", "cells_in_the_ending": 2, "outer_planes_before_relaxing": "Ag₃, O₈ at 1.4 Å, Mo₂ at 2.0 Å, Ag₂ at 2.7 Å", "on_the_relaxed_bare_face": "each element's outermost atom lies at a depth of 0.0 Å for O, 0.4 Å for Ag and 0.9 Å for Mo", "hse06_gap_eV": 3.5, "r2scan_rvv10_gap_without_spin_orbit_coupling_eV": 2.34, "spin_orbit_coupling_included": true, "bare_ionisation_energy_eV": 6.96, "bare_electron_affinity_eV": 3.47}, "film": {"formula": "TiSi", "space_group": "Pnma", "lattice_lengths_A": [6.5, 3.627, 4.988], "face": "(001)", "cells_in_the_ending": 1, "outer_planes_before_relaxing": "TiSi, TiSi at 1.2 Å, TiSi at 2.5 Å", "on_the_relaxed_bare_face": "each element's outermost atom lies at a depth of 0.0 Å for Si and 0.1 Å for Ti", "note": "The lattice lengths are the unstrained crystal's, and the bare levels the strained film's.", "bare_work_function_eV": 3.99}, "fit": "3 cells of TiSi(001) on 2 of Ag₂MoO₄(111), with [100] along [1-10], in 73.9 Å² and 172 atoms; the film is strained by +4.0% and +0.5% in the plane and −0.9% along its normal", "values": {"electron_barrier_eV": 1.09, "hole_barrier_eV": 2.41, "work_of_separation_J_per_m2": 2.13, "shortest_distance_across_A": 1.91, "interface_dipole_eV": -0.56}, "standard_errors": {}, "definitions": {"electron_barrier_eV": "The substrate's conduction edge less the Fermi level.", "hole_barrier_eV": "The Fermi level less the substrate's valence edge.", "work_of_separation_J_per_m2": "The energy to part the interface into two relaxed slabs, with the film still strained.", "shortest_distance_across_A": "The shortest distance between an atom of the substrate and one of the film.", "interface_dipole_eV": "How far joining raises the film's levels against the substrate's, from where a common vacuum level puts them."}, "search": ["the learned potential PET-MAD, with D3's dispersion, relaxed 30 placings of 2 pairs of endings, and has a work of separation of 2.24 J/m² for this one", "Ag₂MoO₄(111) is made neutral by a partly filled outer plane, and ends, before relaxing and in 2 cells of its face, in Ag₃, O₈ at 1.4 Å, Mo₂ at 2.0 Å, Ag₂ at 2.7 Å", "TiSi ends, before relaxing and in one cell of its face, in TiSi, TiSi at 1.2 Å, TiSi at 2.5 Å"], "other_endings": ["in the same DFT with Ag₂MoO₄ ending in O₂, Ag at 1.1 Å, Mo₂ at 1.8 Å, O₆ at 2.4 Å, which ranks 1.06 J/m² behind: electron barrier 1.12 eV, hole barrier 2.38 eV, dipole −1.78 eV and work of separation 1.10 J/m², with a bare ionisation energy of 8.15 eV for Ag₂MoO₄ and Ti–O nearest across (its joined cell's furthest atom, of Si, moved 0.73 Å)"], "bonding": "shortest distance across 1.91 Å (Ti–O, the film's atom first); contacts within 1.17 times their covalent radii and 0.7 Å of both atoms' shortest: Ti–O 4.1 per nm² at 1.91–1.94 Å, Si–Ag 8.1 per nm² at 2.47–2.79 Å, Ti–Ag 5.4 per nm² at 2.69–3.03 Å", "structure": {"cell_A": [[-3.267, 5.658, 0.0], [-9.8, -5.658, 0.0], [0.0, 0.0, 48.0]], "symbols": "Ag Ag Ag O O O O O O O O Mo Mo Ag Ag Mo Mo O O O O O O O O Ag Ag Ag Ag Ag Ag O O O O O O O O Mo Mo Ag Ag Mo Mo O O O O O O O O Ag Ag Ag Ag Ag Ag O O O O O O O O Mo Mo Ag Ag Mo Mo O O O O O O O O Ag Ag Ag Ag Ag Ag O O O O O O O O Mo Mo Ag Ag Mo Mo O O O O O O O O Ag Ag Ag Ti Si Si Ti Ti Si Si Ti Ti Si Si Ti Ti Si Si Ti Ti Si Si Ti Ti Si Si Ti Ti Si Si Ti Ti Si Si Ti Ti Si Si Ti Ti Si Si Ti Ti Si Si Ti Ti Si Si Ti Ti Si Si Ti Ti Si Si Ti Ti Si Si Ti", "substrate_atoms": 112, "positions_from_the_learned_potential_A": [[-4.5, -1.57, 7.94], [-4.54, 4.91, 7.67], [-11.58, -1.03, 7.93], [-8.28, 1.3, 8.96], [-11.13, 0.97, 8.64], [-6.6, -2.03, 8.6], [-1.97, 1.0, 8.55], [-4.78, 0.67, 8.14], [-3.35, 3.17, 7.38], [-5.9, 3.32, 8.87], [-9.81, -1.98, 8.99], [-6.56, -3.66, 9.32], [-3.54, 1.83, 8.6], [-9.8, -5.32, 9.98], [-6.61, -0.05, 9.85], [-6.12, 3.53, 10.64], [-9.91, -1.84, 10.72], [-6.74, -3.55, 11.1], [-3.74, 2.32, 10.28], [-4.38, -1.29, 10.93], [-4.89, 4.62, 11.33], [-6.28, 1.93, 11.43], [-11.4, -0.95, 11.18], [-8.48, -0.96, 11.3], [-9.98, -3.5, 11.41], [-1.73, 0.95, 12.63], [-8.16, -4.69, 12.66], [-3.2, 3.48, 12.55], [-8.26, 1.03, 12.57], [-4.66, 0.81, 12.51], [-6.47, -1.68, 12.5], [-5.08, 2.93, 14.01], [-4.72, -2.73, 14.01], [-3.27, -0.21, 14.01], [-8.35, -2.73, 14.01], [-11.25, -2.73, 14.01], [-9.8, -0.21, 14.01], [-0.0, 0.0, 14.15], [-6.53, 0.0, 14.15], [-3.27, -1.89, 14.6], [-9.8, -1.89, 14.6], [-6.53, -3.77, 15.27], [-3.27, 1.89, 15.27], [-0.0, 0.0, 15.94], [-6.53, 0.0, 15.94], [-3.27, -1.89, 16.38], [-9.8, -1.89, 16.38], [-1.45, 0.84, 16.53], [-8.35, -4.82, 16.53], [-3.27, 3.98, 16.53], [-7.99, 0.84, 16.53], [-5.08, 0.84, 16.53], [-6.53, -1.68, 16.53], [-8.17, -2.83, 17.94], [-8.17, 2.83, 17.94], [-9.8, 0.0, 17.94], [-4.9, 2.83, 17.94], [-1.63, 2.83, 17.94], [-3.27, 0.0, 17.94], [-11.61, -0.84, 19.34], [-1.45, -0.84, 19.34], [-9.8, -3.98, 19.34], [-5.08, -0.84, 19.34], [-7.99, -0.84, 19.34], [-6.53, 1.68, 19.34], [-6.53, -3.77, 19.49], [-3.27, 1.89, 19.49], [-0.0, 0.0, 19.94], [-6.53, 0.0, 19.94], [-3.27, -1.89, 20.6], [-9.8, -1.89, 20.6], [-6.53, -3.77, 21.27], [-3.27, 1.89, 21.27], [-0.0, 0.0, 21.72], [-6.53, 0.0, 21.72], [-7.99, -2.93, 21.86], [-5.08, -2.93, 21.86], [-9.8, 0.21, 21.86], [-4.72, 2.73, 21.86], [-1.81, 2.73, 21.86], [-3.27, 0.21, 21.86], [-4.93, -1.16, 23.35], [-4.83, 4.66, 23.24], [-6.63, 1.98, 23.26], [-11.67, -0.86, 23.26], [-7.99, -0.73, 23.26], [-9.75, -3.86, 23.24], [-8.67, 0.96, 25.43], [-8.04, -3.8, 24.98], [-5.91, -2.0, 25.5], [-2.07, 1.19, 24.25], [-4.9, 0.95, 24.37], [-3.5, 3.38, 25.31], [-2.96, -1.41, 25.11], [-9.81, -1.64, 24.27], [-6.62, -3.54, 25.96], [-3.46, 1.6, 25.23], [-9.76, -5.47, 25.67], [-6.59, 0.19, 26.15], [-5.77, 3.87, 26.75], [-9.86, -1.76, 26.07], [-6.96, -3.77, 27.79], [-3.16, 0.74, 26.79], [-3.97, -1.88, 27.84], [-4.46, 4.83, 27.68], [-5.42, 2.15, 26.71], [-10.95, -0.52, 26.63], [-8.25, -1.56, 26.81], [-10.53, -3.33, 26.57], [-2.29, 2.49, 28.26], [-4.64, 0.4, 28.47], [-6.99, -1.2, 28.65], [-2.34, 2.08, 40.54], [-3.14, -0.3, 40.62], [-4.81, 2.58, 39.72], [-4.09, 5.12, 39.52], [-3.62, 0.53, 38.2], [-2.89, 3.04, 38.19], [-1.25, 0.2, 37.12], [-5.24, 3.34, 37.09], [-2.44, 2.26, 35.79], [-3.16, -0.27, 35.72], [-4.79, 2.56, 34.67], [-4.07, 5.09, 34.6], [-3.58, 0.51, 33.3], [-2.87, 3.02, 33.29], [-1.23, 0.2, 32.15], [-5.24, 3.35, 32.2], [-2.43, 2.33, 30.96], [-3.15, -0.2, 30.73], [-4.79, 2.5, 29.85], [-4.04, 4.92, 29.58], [-5.6, 0.2, 40.54], [-6.4, -2.19, 40.62], [-8.07, 0.7, 39.72], [-7.36, 3.23, 39.52], [-6.89, -1.36, 38.2], [-6.16, 1.16, 38.19], [-4.52, -1.69, 37.12], [-8.51, 1.46, 37.09], [-5.7, 0.37, 35.79], [-6.43, -2.15, 35.72], [-8.06, 0.68, 34.67], [-7.33, 3.19, 34.61], [-6.88, -1.4, 33.3], [-6.14, 1.13, 33.29], [-4.5, -1.67, 32.21], [-8.52, 1.45, 32.21], [-5.79, 0.38, 30.93], [-6.4, -2.2, 30.83], [-8.05, 0.77, 29.79], [-7.25, 3.2, 29.71], [-8.87, -1.69, 40.54], [-9.67, -4.08, 40.62], [-11.34, -1.19, 39.72], [-10.63, 1.35, 39.52], [-10.16, -3.24, 38.2], [-9.43, -0.73, 38.19], [-7.78, -3.58, 37.12], [-11.78, -0.43, 37.09], [-8.97, -1.51, 35.79], [-9.69, -4.04, 35.72], [-11.33, -1.21, 34.67], [-10.61, 1.31, 34.59], [-10.14, -3.28, 33.27], [-9.42, -0.76, 33.27], [-7.82, -3.6, 32.16], [-11.78, -0.45, 32.17], [-9.0, -1.45, 30.88], [-9.7, -4.02, 30.6], [-11.29, -1.21, 29.74], [-10.51, 1.28, 29.54]], "relaxed_positions_A": [[-4.5, -1.57, 7.94], [-4.54, 4.91, 7.67], [-11.58, -1.03, 7.93], [-8.28, 1.3, 8.96], [-11.13, 0.97, 8.64], [-6.6, -2.03, 8.6], [-1.97, 1.0, 8.55], [-4.78, 0.67, 8.14], [-3.35, 3.17, 7.38], [-5.9, 3.32, 8.87], [-9.81, -1.98, 8.99], [-6.56, -3.66, 9.32], [-3.54, 1.83, 8.6], [-9.8, -5.32, 9.98], [-6.61, -0.05, 9.85], [-6.12, 3.53, 10.64], [-9.91, -1.84, 10.72], [-6.74, -3.55, 11.1], [-3.74, 2.32, 10.28], [-4.38, -1.29, 10.93], [-4.89, 4.62, 11.33], [-6.28, 1.93, 11.43], [-11.4, -0.95, 11.18], [-8.48, -0.96, 11.3], [-9.98, -3.5, 11.41], [-1.73, 0.95, 12.63], [-8.16, -4.69, 12.66], [-3.2, 3.48, 12.55], [-8.26, 1.03, 12.57], [-4.66, 0.81, 12.51], [-6.47, -1.68, 12.5], [-5.08, 2.93, 14.01], [-4.72, -2.73, 14.01], [-3.27, -0.21, 14.01], [-8.35, -2.73, 14.01], [-11.25, -2.73, 14.01], [-9.8, -0.21, 14.01], [0.0, 0.0, 14.15], [-6.53, 0.0, 14.15], [-3.27, -1.89, 14.6], [-9.8, -1.89, 14.6], [-6.53, -3.77, 15.27], [-3.27, 1.89, 15.27], [0.0, 0.0, 15.94], [-6.53, 0.0, 15.94], [-3.27, -1.89, 16.38], [-9.8, -1.89, 16.38], [-1.45, 0.84, 16.53], [-8.35, -4.82, 16.53], [-3.27, 3.98, 16.53], [-7.99, 0.84, 16.53], [-5.08, 0.84, 16.53], [-6.53, -1.68, 16.53], [-8.17, -2.83, 17.94], [-8.17, 2.83, 17.94], [-9.8, 0.0, 17.94], [-4.9, 2.83, 17.94], [-1.63, 2.83, 17.94], [-3.27, 0.0, 17.94], [-11.61, -0.84, 19.34], [-1.45, -0.84, 19.34], [-9.8, -3.98, 19.34], [-5.08, -0.84, 19.34], [-7.99, -0.84, 19.34], [-6.53, 1.68, 19.34], [-6.53, -3.77, 19.49], [-3.27, 1.89, 19.49], [0.0, 0.0, 19.94], [-6.53, 0.0, 19.94], [-3.27, -1.89, 20.6], [-9.8, -1.89, 20.6], [-6.53, -3.77, 21.27], [-3.27, 1.89, 21.27], [0.0, 0.0, 21.72], [-6.53, 0.0, 21.72], [-7.99, -2.93, 21.86], [-5.08, -2.93, 21.86], [-9.8, 0.21, 21.86], [-4.72, 2.73, 21.86], [-1.81, 2.73, 21.86], [-3.27, 0.21, 21.86], [-4.87, -1.05, 23.33], [-4.83, 4.56, 23.26], [-6.69, 2.0, 23.44], [-11.7, -0.86, 23.29], [-7.95, -0.73, 23.3], [-9.73, -3.81, 23.28], [-8.49, 1.26, 25.34], [-7.95, -3.79, 24.89], [-6.03, -1.74, 25.3], [-1.92, 1.03, 24.24], [-4.76, 1.09, 24.29], [-3.14, 3.37, 25.14], [-2.97, -1.53, 25.04], [-9.8, -1.58, 24.26], [-6.55, -3.34, 25.85], [-3.3, 1.59, 25.17], [-9.69, -5.35, 25.81], [-6.54, 0.45, 26.35], [-5.79, 3.98, 26.74], [-9.9, -1.69, 26.07], [-6.85, -3.58, 27.67], [-3.14, 0.58, 26.69], [-4.05, -2.07, 27.67], [-4.36, 4.9, 27.57], [-5.09, 2.36, 26.65], [-10.88, -0.37, 26.64], [-8.27, -1.54, 26.74], [-10.6, -3.24, 26.6], [-2.52, 2.71, 28.15], [-4.55, 0.45, 28.45], [-6.97, -1.13, 28.59], [-2.34, 2.11, 40.47], [-3.14, -0.28, 40.55], [-4.8, 2.61, 39.65], [-4.09, 5.15, 39.46], [-3.62, 0.55, 38.14], [-2.89, 3.07, 38.12], [-1.25, 0.22, 37.06], [-5.24, 3.37, 37.03], [-2.43, 2.29, 35.72], [-3.16, -0.24, 35.66], [-4.79, 2.59, 34.61], [-4.07, 5.12, 34.53], [-3.59, 0.55, 33.21], [-2.88, 3.06, 33.21], [-1.23, 0.24, 32.07], [-5.22, 3.4, 32.14], [-2.4, 2.37, 30.85], [-3.13, -0.22, 30.63], [-4.79, 2.57, 29.78], [-4.05, 4.96, 29.49], [-5.6, 0.22, 40.47], [-6.4, -2.17, 40.55], [-8.07, 0.72, 39.65], [-7.36, 3.26, 39.46], [-6.89, -1.33, 38.14], [-6.16, 1.18, 38.12], [-4.51, -1.66, 37.06], [-8.51, 1.48, 37.03], [-5.7, 0.4, 35.72], [-6.42, -2.13, 35.66], [-8.06, 0.7, 34.61], [-7.34, 3.23, 34.54], [-6.88, -1.37, 33.23], [-6.15, 1.17, 33.19], [-4.5, -1.64, 32.12], [-8.53, 1.49, 32.15], [-5.79, 0.41, 30.82], [-6.39, -2.19, 30.75], [-8.08, 0.77, 29.72], [-7.25, 3.21, 29.57], [-8.87, -1.66, 40.47], [-9.67, -4.05, 40.55], [-11.34, -1.16, 39.65], [-10.62, 1.37, 39.46], [-10.15, -3.22, 38.14], [-9.42, -0.7, 38.12], [-7.78, -3.55, 37.06], [-11.77, -0.4, 37.03], [-8.97, -1.49, 35.72], [-9.69, -4.01, 35.66], [-11.32, -1.18, 34.61], [-10.6, 1.34, 34.53], [-10.14, -3.24, 33.2], [-9.42, -0.72, 33.19], [-7.82, -3.56, 32.07], [-11.79, -0.41, 32.11], [-9.02, -1.43, 30.8], [-9.67, -4.03, 30.51], [-11.3, -1.13, 29.67], [-10.48, 1.34, 29.39]], "largest_force_eV_per_A": 0.072}, "notes_on_the_results": {"warnings": ["Ag₂MoO₄'s bare levels, and so the dipole, are those of its partly filled plane, and may be far from a real surface's. So may the line-up, where the crystals hardly bond.", "The joined cell has rearranged, moving an atom of O in Ag₂MoO₄ by 1.6 Å, and another search could end elsewhere.", "Alone, the slab of Ag₂MoO₄ has rearranged, moving an atom of O by 1.9 Å. Its bare levels are that slab's, and the work is measured against it.", "In the joined cell, through much of the slab of Ag₂MoO₄, some distances between neighbours have changed by about 0.4 Å beyond any strain, so it may no longer have the structure that is named."]}, "run_times": ["structure search with the learned potential PET-MAD and D3 (172 atoms): 568 s on 16 vCPUs (AMD EPYC).", "r²SCAN+rVV10 potentials and edges of a bulk crystal in our DFT code (14 atoms): 8 s on 16 vCPUs (Intel Xeon).", "HSE06 band edges of a bulk crystal in our DFT code (14 atoms): 13 s on 16 vCPUs (AMD EPYC).", "r²SCAN+rVV10 relaxation of a slab in our DFT code, 5 runs (60 to 172 atoms): 76 to 2,680 s each on 16 vCPUs (AMD EPYC).", "r²SCAN+rVV10 single point of a slab in our DFT code, 2 runs (172 atoms): 480 to 536 s each on 60 vCPUs (Intel Xeon).", "r²SCAN+rVV10 single point of a slab in our DFT code, 3 runs (60 to 112 atoms): 41 to 314 s each on 16 vCPUs (AMD EPYC, Intel Xeon)."]}